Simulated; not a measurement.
{"formula": "Ba3ThF10", "space_group": "Cmcm", "property": "phonon spectrum", "method": {"name": "harmonic phonons by finite displacements in r²SCAN", "program": "Our DFT code for the forces and phonopy 4.13 for the interpolation, with our own scripts for the force constants and sums", "known_error": "In our tests of r²SCAN, 11 of 136 crystals with a measured structure had an imaginary mode, and in 7 crystals whose lowest mode was at 20i to 73i cm⁻¹, VASP's lay within 9 cm⁻¹ of it."}, "notes": ["The force constants are from frozen waves at 6 distinct wavevectors, on a superlattice that is at least 12 Å across.", "The LO–TO splitting is from Born charges and ε∞ found by perturbation theory in our DFT code with r²SCAN.", "The optical frequencies at Γ are without the shift of the longitudinal modes.", "The zone's boundary is listed only where a wave doubles the cell.", "The dispersion's lines are in the reciprocal axes of the conventional cell, and run from Γ up to the wave that doubles the primitive cell. A point with * is interpolated, which is least sure for the lowest branches, and can make a real mode imaginary. At ζ = 0 the longitudinal modes have their shift for that direction.", "A negative frequency is an imaginary one.", "Wavevectors q are in the reciprocal axes of the conventional cell. After ≡ comes the shortest equivalent one.", "The vibrations are calculated without spin–orbit coupling, which can shift them with such heavy atoms.", "The remaining notes are on the crystal's structure and ground state.", "The gap of a halide in r²SCAN is typically 25 to 35% too narrow, by our tests.", "With spin–orbit coupling a gap in r²SCAN is usually too narrow, so it needn't be nearer the real one than the gap without."], "caution": "Some of these results are doubtful; see the notes after them.", "structure": {"cell": {"a": 11.149, "b": 13.561, "c": 6.36}, "sites": [["Ba", "4c", 0, 0.1082, 0.25], ["Ba", "8g", 0.218, 0.3918, 0.25], ["Th", "4c", 0, 0.6804, 0.25], ["F", "8e", 0.1353, 0, 0], ["F", "8f", 0, 0.4022, 0.0564], ["F", "8g", 0.1743, 0.5881, 0.25], ["F", "16h", 0.1246, 0.2239, 0.5264]], "relaxed_in": "r²SCAN", "starting_structure": "a guess, made by putting other elements into another crystal's structure, and relaxing or resizing it with learned potentials"}, "values": {"has_imaginary_modes": true, "most_imaginary_frequency_cm-1": -58, "most_imaginary_at": "q = (1/2, 1/2, 0)", "highest_frequency_cm-1": 524, "optical_frequencies_at_gamma_cm-1": [-55, -46, -41, 37, 42, 59, 63, 68, 71, 80, 83, 84, 87, 88, 95, 96, 97, 98, 99, 100, 108, 110, 119, 122, 127, 135, 135, 136, 143, 149, 153, 158, 162, 164, 169, 171, 181, 182, 187, 190, 199, 200, 200, 201, 206, 209, 209, 216, 229, 229, 234, 238, 240, 242, 243, 243, 245, 245, 245, 259, 261, 273, 286, 299, 299, 307, 309, 311, 312, 326, 340, 348, 358, 362, 365, 370, 378, 400, 402, 514, 519], "highest_longitudinal_frequency_at_gamma_cm-1": 524, "frequencies_at_zone_boundary_cm-1": {"q = (1/2, 1/2, 0)": [-58, -39, -38, 33, 34, 40, 42, 52, 59, 65, 65, 70, 72, 80, 81, 83, 86, 88, 90, 102, 106, 109, 109, 111, 115, 118, 122, 127, 128, 136, 138, 139, 151, 153, 158, 162, 163, 175, 176, 176, 178, 184, 187, 191, 194, 198, 209, 209, 219, 223, 224, 227, 227, 233, 238, 240, 240, 242, 247, 252, 254, 259, 261, 267, 276, 281, 300, 303, 308, 312, 320, 320, 330, 342, 345, 362, 367, 370, 373, 398, 410, 418, 515, 520], "q = (1, 0, 0) ≡ (0, 1, 0)": [-57, -52, -31, 38, 41, 50, 50, 51, 58, 61, 68, 70, 78, 78, 84, 91, 91, 93, 94, 95, 103, 104, 104, 109, 111, 114, 121, 129, 131, 132, 134, 149, 150, 150, 152, 159, 167, 167, 168, 171, 184, 192, 193, 200, 200, 202, 202, 206, 212, 220, 228, 229, 230, 233, 237, 242, 243, 244, 244, 249, 249, 252, 267, 269, 273, 276, 303, 305, 307, 315, 321, 324, 326, 327, 356, 358, 361, 370, 377, 399, 411, 423, 517, 520], "q = (1, 0, 1/2)": [20, 20, 45, 45, 59, 59, 60, 60, 64, 64, 66, 66, 80, 80, 86, 86, 93, 93, 99, 99, 102, 102, 112, 112, 117, 117, 117, 117, 127, 127, 137, 137, 143, 143, 165, 165, 175, 175, 182, 182, 192, 192, 197, 197, 198, 198, 212, 212, 215, 215, 227, 227, 231, 231, 232, 232, 236, 236, 238, 238, 251, 251, 268, 268, 275, 275, 295, 295, 311, 311, 319, 319, 332, 332, 352, 352, 360, 360, 374, 374, 477, 477, 487, 487], "q = (0, 0, 1/2)": [35, 35, 39, 39, 52, 52, 64, 64, 64, 64, 67, 67, 77, 77, 78, 78, 87, 87, 100, 100, 101, 101, 114, 114, 119, 119, 120, 120, 132, 132, 135, 135, 139, 139, 166, 166, 174, 174, 182, 182, 187, 187, 195, 195, 200, 200, 208, 208, 225, 225, 225, 225, 227, 227, 234, 234, 240, 240, 240, 240, 253, 253, 278, 278, 280, 280, 296, 296, 307, 307, 326, 326, 330, 330, 336, 336, 364, 364, 368, 368, 479, 479, 488, 488], "q = (1/2, 1/2, 1/2)": [36, 36, 43, 43, 51, 51, 61, 61, 67, 67, 70, 70, 74, 74, 85, 85, 89, 89, 99, 99, 109, 109, 111, 111, 116, 116, 123, 123, 127, 127, 133, 133, 143, 143, 164, 164, 176, 176, 182, 182, 186, 186, 193, 193, 199, 199, 208, 208, 219, 219, 224, 224, 232, 232, 236, 236, 238, 238, 246, 246, 254, 254, 256, 256, 290, 290, 294, 294, 313, 313, 315, 315, 334, 334, 342, 342, 351, 351, 382, 382, 478, 478, 487, 487]}, "dispersion_cm-1": {"(ζ, 0, 0)": {"ζ = 0": [-55, -47, -41, 0, 0, 0, 37, 42, 59, 63, 69, 71, 80, 83, 84, 87, 88, 95, 96, 97, 98, 99, 100, 108, 110, 122, 126, 127, 135, 135, 136, 146, 149, 153, 158, 162, 164, 169, 171, 181, 183, 187, 190, 199, 200, 201, 206, 209, 209, 209, 229, 229, 234, 238, 239, 242, 243, 243, 245, 245, 245, 259, 261, 273, 277, 286, 299, 299, 307, 309, 312, 326, 340, 348, 357, 358, 362, 365, 370, 400, 402, 423, 514, 519], "ζ = 1/2*": [-57, -47, -36, 34, 38, 44, 48, 52, 53, 58, 59, 71, 72, 78, 84, 85, 88, 93, 94, 103, 104, 107, 109, 110, 116, 118, 119, 127, 130, 135, 139, 142, 149, 151, 155, 163, 163, 167, 175, 176, 179, 187, 188, 194, 199, 201, 205, 209, 211, 223, 224, 229, 230, 232, 240, 240, 242, 243, 247, 248, 251, 262, 264, 273, 276, 276, 300, 302, 303, 317, 319, 320, 331, 333, 351, 362, 369, 370, 374, 398, 410, 419, 515, 519], "ζ = 5/6*": [-57, -52, -31, 41, 42, 50, 50, 51, 54, 56, 70, 74, 77, 77, 80, 88, 91, 92, 94, 101, 101, 105, 106, 109, 111, 115, 122, 126, 131, 132, 136, 148, 149, 150, 153, 160, 166, 167, 169, 172, 183, 189, 192, 199, 200, 200, 203, 211, 212, 217, 228, 229, 229, 235, 235, 242, 243, 245, 247, 247, 248, 252, 268, 268, 274, 277, 303, 303, 310, 315, 319, 322, 326, 327, 353, 361, 364, 370, 376, 398, 411, 422, 517, 520], "ζ = 1": [-57, -52, -31, 38, 41, 50, 50, 51, 58, 61, 68, 70, 78, 78, 84, 91, 91, 93, 94, 95, 103, 104, 104, 109, 111, 114, 121, 129, 131, 132, 134, 149, 150, 150, 152, 159, 167, 167, 168, 171, 184, 192, 193, 200, 200, 202, 202, 206, 212, 220, 228, 229, 230, 233, 237, 242, 243, 244, 244, 249, 249, 252, 267, 269, 273, 276, 303, 305, 307, 315, 321, 324, 326, 327, 356, 358, 361, 370, 377, 399, 411, 423, 517, 520]}, "(0, ζ, 0)": {"ζ = 0": [-55, -47, -41, 0, 0, 0, 37, 42, 59, 63, 68, 71, 80, 83, 86, 87, 88, 95, 97, 98, 99, 100, 104, 108, 110, 119, 122, 127, 135, 135, 136, 143, 149, 153, 158, 164, 169, 171, 181, 182, 187, 190, 199, 200, 200, 201, 206, 209, 209, 212, 216, 229, 229, 234, 238, 239, 243, 243, 244, 245, 245, 245, 259, 273, 286, 287, 299, 307, 309, 311, 312, 326, 332, 340, 348, 358, 362, 370, 378, 393, 402, 420, 514, 524], "ζ = 1/2*": [-53, -51, -34, 22, 27, 40, 44, 53, 58, 62, 64, 66, 74, 84, 90, 91, 91, 93, 95, 96, 97, 98, 104, 108, 115, 119, 121, 125, 131, 134, 138, 143, 150, 155, 160, 161, 163, 169, 175, 179, 182, 191, 192, 198, 200, 201, 207, 207, 214, 215, 227, 229, 229, 234, 235, 239, 239, 242, 245, 247, 250, 252, 260, 268, 281, 284, 301, 306, 308, 311, 315, 326, 330, 336, 347, 356, 362, 370, 389, 398, 399, 421, 515, 523], "ζ = 1": [-57, -52, -31, 38, 41, 50, 50, 51, 58, 61, 68, 70, 78, 78, 84, 91, 91, 93, 94, 95, 103, 104, 104, 109, 111, 114, 121, 129, 131, 132, 134, 149, 150, 150, 152, 159, 167, 167, 168, 171, 184, 192, 193, 200, 200, 202, 202, 206, 212, 220, 228, 229, 230, 233, 237, 242, 243, 244, 244, 249, 249, 252, 267, 269, 273, 276, 303, 305, 307, 315, 321, 324, 326, 327, 356, 358, 361, 370, 377, 399, 411, 423, 517, 520]}, "(0, 0, ζ)": {"ζ = 0": [-47, -46, -41, 0, 0, 0, 37, 42, 59, 68, 71, 80, 83, 84, 84, 87, 88, 95, 96, 97, 98, 99, 104, 108, 110, 119, 122, 127, 135, 135, 136, 143, 149, 154, 158, 162, 164, 171, 175, 182, 187, 190, 199, 200, 200, 201, 206, 209, 209, 216, 216, 229, 234, 234, 238, 242, 243, 243, 245, 245, 245, 259, 261, 265, 273, 286, 299, 299, 309, 311, 312, 316, 326, 340, 348, 358, 365, 370, 378, 400, 402, 445, 514, 519], "ζ = 1/4*": [-25, -24, -24, 24, 33, 48, 49, 58, 60, 63, 70, 75, 76, 82, 87, 89, 91, 95, 96, 97, 97, 98, 109, 110, 110, 115, 120, 123, 131, 133, 140, 141, 144, 147, 163, 163, 173, 174, 174, 180, 184, 194, 195, 199, 200, 204, 206, 207, 216, 218, 219, 228, 231, 233, 235, 237, 238, 240, 243, 245, 248, 263, 268, 270, 272, 286, 295, 303, 309, 309, 313, 320, 328, 337, 342, 350, 358, 363, 373, 386, 436, 463, 506, 510], "ζ = 1/2": [35, 35, 39, 39, 52, 52, 64, 64, 64, 64, 67, 67, 77, 77, 78, 78, 87, 87, 100, 100, 101, 101, 114, 114, 119, 119, 120, 120, 132, 132, 135, 135, 139, 139, 166, 166, 174, 174, 182, 182, 187, 187, 195, 195, 200, 200, 208, 208, 225, 225, 225, 225, 227, 227, 234, 234, 240, 240, 240, 240, 253, 253, 278, 278, 280, 280, 296, 296, 307, 307, 326, 326, 330, 330, 336, 336, 364, 364, 368, 368, 479, 479, 488, 488]}}, "density_of_states": {"bin_width_cm-1": 40, "percent_of_modes": [3, 12, 15, 10, 13, 14, 9, 7, 7, 3, 1, 1, 2, 0], "percent_imaginary": 2.1}, "mean_frequency_cm-1": null, "zero_point_energy_meV_per_atom": null, "vibrational_entropy_J_per_K_mol_atoms": null, "isochoric_heat_capacity_J_per_K_mol_atoms": null}, "ground_state": {"method": "r²SCAN", "program": "our DFT code", "energy_above_hull_meV_per_atom": 0, "magnetic_order": "none"}, "notes_on_the_results": {"notes": ["There are imaginary modes at 3 of the 6 wavevectors that were calculated. The lowest calculated mode is 58i cm⁻¹ at q = (1/2, 1/2, 0). It has 82% of its kinetic energy on F and 18% on Ba. F moves furthest. So the crystal would distort at 0 K, unless zero-point motion prevents it. Heat can make such a structure stable, which harmonic phonons can't show.", "The sums over the modes don't count as values, since they need every mode to be real. With every imaginary mode, which is 2.1% of all, taken as a real one of the same size, the sums over the zone give a mean frequency of 198 cm⁻¹, a zero-point energy of 36.8 meV per atom, and at 298 K an entropy of 32.3 and a heat capacity of 22.7 J/(K·mol of atoms)."]}, "run_times": {"this_property": ["Our DFT code, r²SCAN single point (28 atoms, 32 k-points): 44 s on 4 vCPUs (Intel Xeon).", "Our DFT code, r²SCAN single point, 108 runs: from 8 s (28 atoms, 32 k-points) to 84 s (56 atoms, 16 k-points) on 16 vCPUs, summing to 53 min.", "Our DFT code, r²SCAN DFPT permittivity and Born charges with their ground state (28 atoms, 24 k-points, further k-points of its own for the field's response): 14 s on 16 vCPUs (AMD EPYC).", "phonopy, phonon spectrum and thermal properties from given force constants (28 atoms): 7 s on 4 vCPUs (AMD EPYC).", "phonopy, phonon density of states from given force constants (28 atoms): 4 s on 4 vCPUs (AMD EPYC).", "phonopy, phonon dispersion from given force constants (28 atoms): 3 s on 4 vCPUs (AMD EPYC).", "Together these used 14 vCPU-hours."]}}